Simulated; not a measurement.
{"formula": "CaY3Co8P8", "space_group": "P4/mmm", "property": "magnetic ground state among collinear orders", "method": {"name": "r²SCAN", "program": "dft", "known_error": "On metals of V to Ni other than oxides and halides in our tests, it told rightly whether a magnet has a net moment or is an antiferromagnet in 82 of 96, made strong magnets' net moments 14% too large on average, and gave moments to 13 of 22 that have no magnetic order. Its competing phases and elements may have used any of our builds. Put on one zero, their energies agreed within 0.13 meV per atom in nine of ten, but about one magnetic run in fifty ended in another state."}, "notes": ["The moments are spins alone, and a site's is that within a sphere whose radius is about 0.4 of its atom's shortest bond.", "A label such as Co1 counts that element's sites, in the structure's order.", "Plain r²SCAN's moments in the antiferromagnetic metals that we tested were about right where the measured ones are large, but 1 to 2 μB too high where those are about 2 μB or less. Plain r²SCAN also gives moments, small or large, to many metals that have no magnetic order."], "caution": "Some of these results are doubtful; see the notes after them.", "values": {"magnetic_order": "antiferromagnetic", "kind_of_order_is_decided_in_this_method": false, "net_moment_μB_per_formula_unit": 0.0, "site_moments_μB": {"Co1": [0.8, -0.8], "Co2": [0.87, -0.87]}, "list_of_orders": [{"order": "parallel spins", "energy_meV_per_magnetic_atom": 0}, {"order": "the ground state's order (spins opposed in none of the Co1–Co1 pairs at 2.71 Å, none of the Co1–Co2 pairs at 4.67 Å, all of the Co2–Co2 pairs at 4.68 Å and none of the Co1–Co1 pairs at 4.75 Å)", "energy_meV_per_magnetic_atom": 0.5}, {"order": "spins opposed in none of the Co1–Co1 pairs at 2.71 Å, half of the Co1–Co2 pairs at 4.67 Å, all of the Co2–Co2 pairs at 4.68 Å and none of the Co1–Co1 pairs at 4.75 Å", "energy_meV_per_magnetic_atom": 2.4}, {"order": "spins opposed in all of the Co1–Co1 pairs at 2.71 Å, all of the Co1–Co2 pairs at 4.67 Å, all of the Co2–Co2 pairs at 4.68 Å and none of the Co1–Co1 pairs at 4.75 Å (0.2 μB on Co)", "energy_meV_per_magnetic_atom": 153}]}, "structure": {"cell": {"a": 3.838, "c": 18.724}, "sites": [["Ca", "1a", 0, 0, 0], ["Y", "1b", 0, 0, 0.5], ["Y", "2h", 0.5, 0.5, 0.2513], ["Co", "4i", 0, 0.5, 0.1266], ["Co", "4i", 0, 0.5, 0.3754], ["P", "2g", 0, 0, 0.1856], ["P", "2g", 0, 0, 0.3153], ["P", "2h", 0.5, 0.5, 0.0659], ["P", "2h", 0.5, 0.5, 0.4357]], "relaxed_in": "r²SCAN", "starting_structure": "a guess, made by putting other elements into another crystal's structure, and relaxing or resizing it with learned potentials"}, "ground_state": {"method": "r²SCAN", "program": "dft", "energy_above_hull_meV_per_atom": 0}, "notes_on_the_results": {"notes": ["By their coarse meshes of k-points, the list's energies can be several meV off.", "The magnetic order is undecided, since the lowest states are too close to rank with confidence. One of them has a net moment of 6.4 μB per formula unit, and the values are for another. Spins are parallel out to 3.84 Å, and opposed in all of the Co2–Co2 pairs at 4.67 Å and in none of the Co1–Co1 pairs at 4.74 Å.", "This is the lowest state found from 60 collinear starts. The list's distances and energies, per Co, are from rougher runs with fewer k-points, on the structure relaxed from parallel spins. With the two compared states relaxed and with the full k-points, this state lies 2.0 meV per Co below parallel spins. The list leaves out further states, from +2.6 up."]}}